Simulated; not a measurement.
{"material": "Pm-3m LaCd(111) on P-3m1 HfS₂(0001)", "family": "metals on semiconductors and insulators", "design": {"substrate": "HfS2", "film": "LaCd", "fit": 1}, "method": "One abrupt interface between two stoichiometric slabs in vacuum, at 0 K, with the film strained to the substrate. Indices are on the axes of each space group's standard setting. Each crystal was relaxed beforehand in r²SCAN+rVV10 in VASP. The learned potential PET-MAD ranked its faces and endings, and with D3 chose the arrangement, and but for magnetic metals and some other magnets set the film's thinning and inner displacements and each slab's far face, which DFT holds as they are. r²SCAN+rVV10 in our DFT code (PAW, 480 eV, dipole correction) relaxed up to 6 Å on each side of the interface, and the same atoms of each slab alone, for up to three pairs of endings. The values are those of the pair with the highest work of separation less the cost of its two cuts, which is the potential's less what the bare slabs gain in DFT. Band edges are those of the unstrained bulk crystals in HSE06, plus any spin–orbit shift from r²SCAN in VASP, lined up by the atoms' potentials in each slab's middle, and followed to the interface along any field there.", "check_against_measurements": {"summary": "The barriers were compared with published measurements on 249 pairs, whatever face was measured and with a pair's two barriers related by its measured gap, and were 0.45 eV off for electrons and 0.53 for holes (root mean square), with the largest misses on wide gaps. Their differences between two substrates under one metal beat predicting none, though for electrons only narrowly without the gaps of over 5 eV, but those between two metals on one substrate didn't: they were 0.44 eV off against 0.38, though 70% of those measured at 0.2 eV or more had the right sign. The works were compared with those of 62 pairs, mostly from liquid drops on ceramics or glass and then raised by 28% (the median by which the solid metals' calculated surface energies exceed their liquids' measured surface tensions), and were 0.76 J/m² too high on average, most of all on nitrides, SiC and diamond, and their differences were worse than predicting none (1.04 against 0.54 J/m²). The dipole is unchecked. Where two metals' barriers were calculated to differ by 0.65 eV or more, the measured difference was typically a third of that, so a ranking of metals is the calculation's, and may not hold in real contacts. The 25 electron barriers that were calculated at 0.6 eV or less, with 1.5 eV or more for holes, were 0.5 eV too low on average. About a fifth of the library was added after this comparison: most of its magnets, ordered alloys and semimetals, every crystal of over 24 atoms, and those with Pr, Nd or a noble gas. Eleven electron barriers with those metals, seven of them Cr's, were then 0.77 eV off, or 0.43 without Cr on BN, which was 2.2 eV too low. Three more were stopped unfinished.", "properties": {"electron barrier": {"bar": "missed, with an error in a change of substrate of 0.63 eV, against a bar of 0.40 and 1.31 for predicting no change", "least_change_taken_as_resolved": "0.65 eV"}, "hole barrier": {"bar": "missed, with an error in a change of substrate of 0.80 eV, against a bar of 0.40 and 1.71 for predicting no change", "least_change_taken_as_resolved": "0.8 eV"}}, "failed": {"a barrier's change between two metals on one substrate": "an error of 0.44 eV, against a bar of 0.40 and 0.38 for predicting no change", "work of separation": "an error in a change of 1.04 J/m², against a bar of 0.45 and 0.54 for predicting no change"}}, "known_limit": "Against measurements of liquid metals on crystals with a gap, this method's works of separation did worse than predicting no change. They are those of ideal, clean faces, and can be many times the measured ones, above all on diamond, SiC and nitrides.", "warnings": ["Nothing tests how far the two crystals would react in time, or whether this interface could be grown. Other faces, endings or oxygen contents can give very different values."], "caution": "Some of these results are doubtful; see the notes after them.", "substrate": {"formula": "HfS2", "space_group": "P-3m1", "lattice_lengths_A": [3.63, 3.63, 5.885], "face": "(0001)", "cells_in_the_ending": 1, "outer_planes_before_relaxing": "S, Hf at 1.4 Å, S at 2.9 Å", "on_the_relaxed_bare_face": "each element's outermost atom lies at a depth of 0.0 Å for S and 1.4 Å for Hf", "hse06_gap_eV": 1.85, "r2scan_rvv10_gap_without_spin_orbit_coupling_eV": 1.33, "spin_orbit_coupling_included": true, "bare_ionisation_energy_eV": 6.81, "bare_electron_affinity_eV": 4.96}, "film": {"formula": "LaCd", "space_group": "Pm-3m", "lattice_lengths_A": [3.905, 3.905, 3.905], "face": "(111)", "cells_in_the_ending": 1, "outer_planes_before_relaxing": "La, Cd at 1.1 Å, La at 2.3 Å", "on_the_relaxed_bare_face": "each element's outermost atom lies at a depth of 0.0 Å for La and 0.8 Å for Cd", "note": "The lattice lengths are the unstrained crystal's, and the bare levels the strained film's.", "bare_work_function_eV": 2.53}, "fit": "3 cells of LaCd(111) on 7 of HfS₂(0001), with [11-2] along [5-4-10], in 79.9 Å² and 120 atoms; the film is strained by +0.4% and +0.4% in the plane and −0.2% along its normal", "values": {"electron_barrier_eV": 0.26, "hole_barrier_eV": 1.59, "work_of_separation_J_per_m2": 1.5, "shortest_distance_across_A": 2.72, "interface_dipole_eV": -2.69}, "standard_errors": {"electron_barrier_eV": 0.2, "hole_barrier_eV": 0.2, "interface_dipole_eV": 0.2}, "definitions": {"electron_barrier_eV": "The substrate's conduction edge less the Fermi level.", "hole_barrier_eV": "The Fermi level less the substrate's valence edge.", "work_of_separation_J_per_m2": "The energy to part the interface into two relaxed slabs, with the film still strained.", "shortest_distance_across_A": "The shortest distance between an atom of the substrate and one of the film.", "interface_dipole_eV": "How far joining raises the film's levels against the substrate's, from where a common vacuum level puts them.", "standard_errors": "Rough allowances for tied endings, a field in a slab, charge in r²SCAN's bands or a semimetal's gap on the k-mesh. They aren't statistical, and leave out the method's own error."}, "search": ["the learned potential PET-MAD, with D3's dispersion, relaxed 32 placings of 2 pairs of endings, and has a work of separation of 1.53 J/m² for this one", "HfS₂ ends, before relaxing and in one cell of its face, in S, Hf at 1.4 Å, S at 2.9 Å", "LaCd ends, before relaxing and in one cell of its face, in La, Cd at 1.1 Å, La at 2.3 Å"], "other_endings": ["in the same DFT with LaCd ending in Cd, La at 1.1 Å, Cd at 2.3 Å, which ranks 0.20 J/m² behind: electron barrier 0.22 eV, hole barrier 1.62 eV, dipole −1.63 eV and work of separation 1.33 J/m², with a bare work function of 3.56 eV for LaCd and Cd–S nearest across (its joined cell's furthest atom, of Cd, moved 1.04 Å; less sure, for charge in r²SCAN's own bands)"], "bonding": "shortest distance across 2.72 Å (La–S, the film's atom first); contacts within 1.17 times their covalent radii and 0.7 Å of both atoms' shortest: La–S 11.3 per nm² at 2.72–3.00 Å", "structure": {"cell_A": [[-1.815, 9.431, 0.0], [-7.26, -6.287, 0.0], [0.0, 0.0, 48.0]], "symbols": "S Hf S S Hf S S Hf S S Hf S S Hf S S Hf S S Hf S S Hf S S Hf S S Hf S S Hf S S Hf S S Hf S S Hf S S Hf S S Hf S S Hf S S Hf S S Hf S S Hf S S Hf S S Hf S S Hf S S Hf S S Hf S S Hf S S Hf S S Hf S Cd La Cd La Cd La Cd La Cd La Cd La Cd La Cd La Cd La Cd La Cd La Cd La Cd La Cd La Cd La Cd La Cd La Cd La", "substrate_atoms": 84, "positions_from_the_learned_potential_A": [[-3.63, -2.1, 6.62], [-5.45, -3.16, 8.06], [-5.45, -1.06, 9.49], [-3.63, -2.1, 12.5], [-5.44, -3.14, 13.94], [-5.44, -1.05, 15.38], [-3.63, -2.1, 18.39], [-5.44, -3.14, 19.83], [-5.44, -1.05, 21.26], [-3.6, -2.12, 24.2], [-5.44, -3.15, 25.57], [-5.37, -1.01, 27.07], [-5.45, 1.04, 6.62], [-7.27, -0.01, 8.06], [-7.26, 2.09, 9.49], [-5.44, 1.05, 12.5], [-7.26, 0.0, 13.94], [-7.26, 2.1, 15.38], [-5.44, 1.05, 18.39], [-7.26, 0.0, 19.83], [-7.26, 2.1, 21.26], [-5.51, 1.05, 24.22], [-7.31, -0.02, 25.66], [-7.31, 2.12, 27.17], [-1.82, 1.04, 6.62], [-3.64, -0.01, 8.06], [-3.63, 2.09, 9.49], [-1.81, 1.05, 12.5], [-3.63, 0.0, 13.94], [-3.63, 2.1, 15.38], [-1.81, 1.05, 18.39], [-3.63, 0.0, 19.83], [-3.63, 2.1, 21.26], [-1.81, 1.1, 24.18], [-3.63, 0.03, 25.51], [-3.67, 2.03, 27.13], [-3.63, 4.18, 6.62], [-5.45, 3.13, 8.06], [-5.45, 5.23, 9.49], [-3.63, 4.19, 12.5], [-5.44, 3.14, 13.94], [-5.44, 5.24, 15.38], [-3.63, 4.19, 18.39], [-5.44, 3.14, 19.83], [-5.44, 5.24, 21.26], [-3.63, 4.17, 24.22], [-5.47, 3.15, 25.62], [-5.5, 5.27, 27.13], [-7.26, 4.18, 6.62], [-1.82, 9.42, 8.06], [-7.26, -4.2, 9.49], [-7.26, 4.19, 12.5], [0.0, 0.0, 13.94], [-7.26, -4.19, 15.38], [-7.26, 4.19, 18.39], [0.0, 0.0, 19.83], [-7.26, -4.19, 21.26], [-7.25, 4.19, 24.17], [-7.26, -6.28, 25.54], [-7.23, -4.24, 27.16], [-7.26, -2.1, 6.62], [-1.82, 3.13, 8.06], [-1.82, 5.23, 9.49], [-7.26, -2.1, 12.5], [-1.81, 3.14, 13.94], [-1.81, 5.24, 15.38], [-7.26, -2.1, 18.39], [-1.81, 3.14, 19.83], [-1.81, 5.24, 21.26], [-7.29, -2.1, 24.24], [-1.84, 3.15, 25.68], [-1.81, 5.24, 27.26], [-1.82, 7.33, 6.62], [-3.64, 6.27, 8.06], [-1.82, -1.06, 9.49], [-1.81, 7.33, 12.5], [-3.63, 6.29, 13.94], [-1.81, -1.05, 15.38], [-1.81, 7.33, 18.39], [-3.63, 6.29, 19.83], [-1.81, -1.05, 21.26], [-1.82, 7.31, 24.2], [-3.61, 6.24, 25.64], [-1.84, -1.03, 27.07], [-1.09, 2.88, 41.38], [-3.52, 0.78, 40.5], [-4.13, 3.93, 39.6], [-1.1, 2.88, 38.25], [-3.52, 0.79, 37.2], [-4.13, 3.94, 36.09], [-1.1, 2.89, 34.96], [-3.53, 0.8, 33.87], [-4.16, 4.06, 32.5], [-1.09, 2.9, 31.78], [-3.35, 0.93, 30.58], [-3.8, 4.09, 29.04], [-2.91, -2.36, 41.38], [-5.33, -4.46, 40.5], [-5.94, -1.31, 39.6], [-2.92, -2.36, 38.25], [-5.34, -4.44, 37.2], [-5.94, -1.3, 36.09], [-2.92, -2.35, 34.96], [-5.3, -4.45, 33.94], [-5.97, -1.33, 32.44], [-2.98, -2.2, 31.64], [-5.21, -4.5, 30.76], [-6.92, -2.08, 29.07], [-6.54, 1.83, 41.38], [-1.7, 6.02, 40.5], [-0.5, -0.26, 39.6], [-6.55, 1.84, 38.25], [-1.71, 6.03, 37.2], [-0.5, -0.26, 36.09], [-6.55, 1.84, 34.96], [-1.7, 6.04, 33.96], [-0.39, -0.32, 32.58], [-6.41, 1.76, 31.63], [-1.76, 6.15, 30.8], [-0.19, -0.06, 29.19]], "relaxed_positions_A": [[-3.63, -2.1, 6.62], [-5.45, -3.16, 8.06], [-5.45, -1.06, 9.49], [-3.63, -2.1, 12.5], [-5.44, -3.14, 13.94], [-5.44, -1.05, 15.38], [-3.63, -2.1, 18.39], [-5.44, -3.14, 19.83], [-5.44, -1.05, 21.26], [-3.58, -2.11, 24.22], [-5.41, -3.13, 25.62], [-5.35, -1.0, 27.12], [-5.45, 1.04, 6.62], [-7.27, -0.01, 8.06], [-7.26, 2.09, 9.49], [-5.44, 1.05, 12.5], [-7.26, 0.0, 13.94], [-7.26, 2.1, 15.38], [-5.44, 1.05, 18.39], [-7.26, 0.0, 19.83], [-7.26, 2.1, 21.26], [-5.5, 1.06, 24.24], [-7.3, -0.03, 25.71], [-7.28, 2.11, 27.22], [-1.82, 1.04, 6.62], [-3.64, -0.01, 8.06], [-3.63, 2.09, 9.49], [-1.81, 1.05, 12.5], [-3.63, 0.0, 13.94], [-3.63, 2.1, 15.38], [-1.81, 1.05, 18.39], [-3.63, 0.0, 19.83], [-3.63, 2.1, 21.26], [-1.79, 1.08, 24.22], [-3.63, 0.05, 25.56], [-3.66, 2.02, 27.19], [-3.63, 4.18, 6.62], [-5.45, 3.13, 8.06], [-5.45, 5.23, 9.49], [-3.63, 4.19, 12.5], [-5.44, 3.14, 13.94], [-5.44, 5.24, 15.38], [-3.63, 4.19, 18.39], [-5.44, 3.14, 19.83], [-5.44, 5.24, 21.26], [-3.63, 4.17, 24.29], [-5.46, 3.14, 25.68], [-5.5, 5.28, 27.17], [-7.26, 4.18, 6.62], [-1.82, 9.42, 8.06], [-7.26, -4.2, 9.49], [-7.26, 4.19, 12.5], [0.0, 0.0, 13.94], [-7.26, -4.19, 15.38], [-7.26, 4.19, 18.39], [0.0, 0.0, 19.83], [-7.26, -4.19, 21.26], [-7.24, 4.19, 24.22], [-7.25, -6.28, 25.61], [-7.22, -4.23, 27.21], [-7.26, -2.1, 6.62], [-1.82, 3.13, 8.06], [-1.82, 5.23, 9.49], [-7.26, -2.1, 12.5], [-1.81, 3.14, 13.94], [-1.81, 5.24, 15.38], [-7.26, -2.1, 18.39], [-1.81, 3.14, 19.83], [-1.81, 5.24, 21.26], [-7.28, -2.11, 24.29], [-1.84, 3.15, 25.75], [-1.8, 5.25, 27.29], [-1.82, 7.33, 6.62], [-3.64, 6.27, 8.06], [-1.82, -1.06, 9.49], [-1.81, 7.33, 12.5], [-3.63, 6.29, 13.94], [-1.81, -1.05, 15.38], [-1.81, 7.33, 18.39], [-3.63, 6.29, 19.83], [-1.81, -1.05, 21.26], [-1.82, 7.33, 24.25], [-3.6, 6.25, 25.7], [-1.86, -1.03, 27.14], [-1.09, 2.89, 41.43], [-3.51, 0.79, 40.55], [-4.12, 3.93, 39.65], [-1.1, 2.89, 38.3], [-3.52, 0.8, 37.25], [-4.12, 3.94, 36.15], [-1.09, 2.89, 35.02], [-3.57, 0.78, 33.86], [-4.18, 4.04, 32.65], [-1.13, 2.85, 31.84], [-3.42, 0.91, 30.56], [-3.81, 4.1, 29.1], [-2.9, -2.35, 41.43], [-5.33, -4.45, 40.55], [-5.93, -1.31, 39.65], [-2.91, -2.35, 38.3], [-5.33, -4.44, 37.25], [-5.93, -1.3, 36.15], [-2.91, -2.35, 35.02], [-5.34, -4.42, 33.96], [-5.98, -1.31, 32.51], [-2.93, -2.24, 31.67], [-5.2, -4.45, 30.75], [-6.93, -2.05, 29.07], [-6.53, 1.84, 41.43], [-1.7, 6.03, 40.55], [-0.49, -0.26, 39.65], [-6.54, 1.84, 38.3], [-1.7, 6.04, 37.25], [-0.49, -0.25, 36.15], [-6.54, 1.84, 35.02], [-1.7, 6.02, 33.98], [-0.41, -0.31, 32.72], [-6.46, 1.82, 31.64], [-1.74, 6.15, 30.8], [-0.2, -0.09, 29.25]], "largest_force_eV_per_A": 0.017}, "notes_on_the_results": {"warnings": ["The Fermi level has reached r²SCAN's own conduction band, whose carriers hold it back, so the barriers are less sure. The edges are read just behind the relaxed atoms.", "The joined cell has rearranged, moving an atom of La in LaCd by 1.3 Å, and another search could end elsewhere."]}, "run_times": ["structure search with the learned potential PET-MAD and D3 (120 atoms): 152 s on 16 vCPUs (AMD EPYC).", "r²SCAN+rVV10 potentials and edges of a bulk crystal in our DFT code (3 atoms): 5 s on 16 vCPUs (AMD EPYC).", "HSE06 band edges of a bulk crystal in our DFT code (3 atoms): 8 s on 16 vCPUs (AMD EPYC).", "r²SCAN+rVV10 relaxation of a slab in our DFT code, 5 runs (36 to 120 atoms): 29 to 562 s each on 16 vCPUs (AMD EPYC, Intel Xeon).", "r²SCAN+rVV10 single point of a slab in our DFT code, 5 runs (36 to 120 atoms): 61 to 482 s each on 16 vCPUs (AMD EPYC, Intel Xeon)."]}